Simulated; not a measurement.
{"series": "Thermal ALD on Rh(100) with HCOOH", "what_changes": "the metal's precursor", "about": "These values are gathered from the members' own records, and the series may have further members that aren't given here. A pair of members is compared in the methods that have both. The methods disagree on it if two put it in opposite orders, each by more than any stated margin, and it's otherwise too close to tell if one is within that margin. Signs are counted likewise. A percentage is null where the mean size is within the margin. Agreement between methods doesn't show that they're right.", "quantities": [{"quantity": "the lowest temperature at which the film grows, limited or not, in K", "methods_and_checks": ["Our own mean-field simulations of thermal ALD on one face of the film, every 25 °C from 50 to 650 °C, with rate constants from plane-wave DFT: rev-vdW-DF2's structures and vibrations, and each functional's single points. Doses are 10 Pa of the precursor for 2 s and 100 Pa of each co-reactant for 10 s. optB88-vdW is close kin to rev-vdW-DF2, and RPBE has no dispersion, which can give a molecule a false barrier to landing. The model has only the film's own surface and buries free carbon only where a quantity says so, so it can miss the decomposition that ends a real window. It assumes that by-products never return, so that an uphill cycle can run, that a dose of Si or B limits itself, and that just one layer of a compound film can react in a cycle, and mixes freely. It also assumes that H and a co-reactant's own species don't crowd the precursor's, though in DFT's layers they do. Many windows rest on that, so a note gives rev-vdW-DF2's value with shared crowding where it differs. Each cycle has its own list of steps, whose choice can change a carbon-bearing precursor's growth hundreds of times, and decide whether there is any. A full layer can jam, since a step's products need their whole size in it, which can give a false lack of growth. Growth can be very sensitive to those sizes: making one residue 7% smaller cut one cycle's a hundredfold, and giving fragments that differ only in H their own sizes, in place of one, moved some onsets by over 200 K, in several functionals alike. Growth counts as the film's where it's near its composition, the precursor doesn't go on depositing with its residues, and no one foreign solid stays favoured, with over one atom a nm² of its foreign elements on the face, through all the doses (in unlimited growth, the precursor's) of the last cycle, or of most of the last ones where they swing. One usually is after some dose, so a real film may be impure. Growth doesn't count as self-limited where a longer dose of the precursor, or of a co-reactant with Al or Zn, was found to raise the deposit steeply, to several layers. All four functionals put every checked deposition from a halide, a carbonyl or RuO4 too far uphill, by about half of its enthalpy's mean size, so a lack of growth, or etching, may be false even where they agree. This model missed our pass mark against published processes (70% of each outcome right, and temperatures within 50 K, better than guessing their median and 75% in order). So did an earlier version, whose cases guided its changes. It ran at its own doses, on flat faces, and is fitted to no case, but wasn't built blind to any. Growth counted, self-limited or not, at any temperature that the paper tried, unless one foreign solid stayed favoured. The figures are rev-vdW-DF2's. Its new cases are too few for a pass. Of 6 processes that grew the metal, it grew it in 3, but all of those are just old cases with one more dose. In 6 that grew an oxide or a nitride, it grew no metal, but nothing else either. For 7 precursors, its temperatures of decomposition were a mean 219 K from the published ones (42% of the absolute temperature; +162 K with its sign), or 120 K (23%; +40 K) if their carbon can become graphite, against 85 K for guessing their median. Many of the published ones are only upper bounds, and one is disputed. On the old cases, which are no test of the changes, it grew the metal in 19 of the 24 that did (RPBE in 4, and rev-vdW-DF2 in 2 if every adsorbate crowds every other), and wrongly in 3 of the 11 that didn't. It was off by 78 K (16%; +58 K) in 18 lowest reported temperatures of growth, against 47 K for guessing, and by 267 K (50%; +255 K) in 8 of decomposition, or 126 K (24%; +37 K) with graphite, against 86 K. Temperatures outside 50 to 650 °C count as those ends, and without graphite 9 of the 15 precursors didn't decompose below 650 °C. Most of the processes that grew the metal burn the ligands of Ru, Rh or Ir, and none confirms the model's growth from a chloride, or of a silicide or an aluminide. The model also missed our pass mark on published processes for Co, Cu, Ni, Pt, W and four nitrides, with no silicide or aluminide among them. They were listed beforehand, but the model was then changed after runs on closely related cycles, and a few weren't calculated. In rev-vdW-DF2 it grew the metal in 13 of 15 that did (7 if every adsorbate crowds every other, and 4 in RPBE), though two of those were only a Cu precursor's own decomposition. The count stayed at 13 until more of nitrogen's steps were added, which made it 14, but that came after these results had been seen, so the gain is no test. It grew the metal in just 2 of 12 more that had been set aside as poorer tests. It grew a conducting nitride in 2 of 10 that did, and only from 450 °C. Of 28 that gave an oxide, another nitride or nothing, it wrongly grew the conductor in 11 (4 with that crowding), and nothing in 14. With O₂ or O₃ as the only co-reactant, all 12 processes of Co, Cu, Ni and W really gave oxides, but it gave the metal in 7. It was off by a mean 122 K (23% of the absolute temperature; +89 K with its sign) in 11 lowest reported temperatures of growth, most of all on the nitrides, against 79 K for guessing their median. In 11 temperatures of decomposition, many only bounds and none on Cu or Ni, it was off by 264 K (51%; +264 K), or 135 K (26%; +84 K) with graphite, against 66 K. Those figures count as 650 °C the 2 that didn't grow below that, and the 7 that didn't decompose (1 with graphite)."], "members": [{"member": "Rh(C2H4)2(acac)", "note": "None up to 923 K in RPBE. With shared crowding, 773 K. The cycles already deposit from 623 K in rev-vdW-DF2 (solid C), 623 K in r²SCAN+rVV10 (solid C) and 598 K in optB88-vdW (solid C), and only the favouring of that solid keeps this from counting. How much of it would form wasn't calculated. At 400 °C rev-vdW-DF2 favours solid C after Rh(C2H4)2(acac), by 0.67 eV an atom. The model keeps such atoms on top, for another dose to remove, so a real film may be less pure, or that solid. The precursor's carbon has no sink in the model's main runs, so any that stays shuts the face, and limits the growth by assumption. A lack of deposition by the precursor alone, or a window's upper end, is therefore no sign that it's stable. In the other limit, if its carbon can also become graphite with no barrier, which may be too easy, the precursor alone first goes on depositing at 175 °C in rev-vdW-DF2. Only bare C atoms and chains become graphite, so any other fragments can jam the face, and delay that by over 100 K. At 300 °C in optB88-vdW the cycles don't settle, but swing, and their mean is given. Such swings need the model's uniform layer, and may not be real.", "rev-vdW-DF2": 673.0, "r²SCAN+rVV10": 723.0, "optB88-vdW": 648.0}, {"member": "Rh(C2H4)2Cp", "note": "With shared crowding, none. The cycles already deposit from 598 K in rev-vdW-DF2 (solid C), 623 K in r²SCAN+rVV10 (solid C), 598 K in optB88-vdW (solid C) and 848 K in RPBE (solid C), and only the favouring of that solid keeps this from counting. How much of it would form wasn't calculated. As the precursor lands, a ligand already lets go of much of its hold on the metal, so its binding includes that, and its first barriers aren't those of the whole molecule. Whether a search finds such a form is partly chance, and can make similar precursors' binding differ by over 2 eV. The precursor's carbon has no sink in the model's main runs, so any that stays shuts the face, and limits the growth by assumption. A lack of deposition by the precursor alone, or a window's upper end, is therefore no sign that it's stable. In the other limit, if its carbon can also become graphite with no barrier, which may be too easy, the precursor alone first goes on depositing at 225 °C in rev-vdW-DF2. Only bare C atoms and chains become graphite, so any other fragments can jam the face, and delay that by over 100 K. At 400 and 475 °C in rev-vdW-DF2; 375 to 400 and 475 °C in optB88-vdW the cycles don't settle, but swing, and their mean is given. Such swings need the model's uniform layer, and may not be real.", "rev-vdW-DF2": 748.0, "r²SCAN+rVV10": 723.0, "optB88-vdW": 748.0, "RPBE": 873.0}, {"member": "Rh(CH2CHCH2)(CO)2", "note": "None up to 923 K in RPBE. With shared crowding, none. The cycles already deposit from 573 K in rev-vdW-DF2 (solid C), 598 K in r²SCAN+rVV10 (solid C) and 648 K in optB88-vdW (solid C), and only the favouring of that solid keeps this from counting. How much of it would form wasn't calculated. The precursor's carbon has no sink in the model's main runs, so any that stays shuts the face, and limits the growth by assumption. A lack of deposition by the precursor alone, or a window's upper end, is therefore no sign that it's stable. In the other limit, if its carbon can also become graphite with no barrier, which may be too easy, the precursor alone first goes on depositing at 175 °C in rev-vdW-DF2. Only bare C atoms and chains become graphite, so any other fragments can jam the face, and delay that by over 100 K. At 325 to 400 °C in rev-vdW-DF2; 375 to 400 °C in optB88-vdW the cycles don't settle, but swing, and their mean is given. Such swings need the model's uniform layer, and may not be real. Near or below the simulated amounts of C*, DFT's layers rebuild the face or react, so their saturation is unsure, and a real face may go on reacting.", "rev-vdW-DF2": 698.0, "r²SCAN+rVV10": 723.0, "optB88-vdW": 698.0}, {"member": "Rh(CH2CHCH2)3", "note": "With shared crowding, none. The cycles already deposit from 648 K in rev-vdW-DF2 (solid C), 623 K in r²SCAN+rVV10 (solid C) and 598 K in optB88-vdW (solid C), and only the favouring of that solid keeps this from counting. How much of it would form wasn't calculated. At 400 °C, in most or all of the last cycles, rev-vdW-DF2 favours solid C after Rh(CH2CHCH2)3, by 0.96 eV an atom. The model keeps such atoms on top, for another dose to remove, so a real film may be less pure, or that solid. As the precursor lands, a ligand already lets go of much of its hold on the metal, so its binding includes that, and its first barriers aren't those of the whole molecule. Whether a search finds such a form is partly chance, and can make similar precursors' binding differ by over 2 eV. The precursor's carbon has no sink in the model's main runs, so any that stays shuts the face, and limits the growth by assumption. A lack of deposition by the precursor alone, or a window's upper end, is therefore no sign that it's stable. In the other limit, if its carbon can also become graphite with no barrier, which may be too easy, the precursor alone first goes on depositing at 200 °C in rev-vdW-DF2. Only bare C atoms and chains become graphite, so any other fragments can jam the face, and delay that by over 100 K. At 325 to 400 °C in rev-vdW-DF2; 350 to 375 °C in optB88-vdW the cycles don't settle, but swing, and their mean is given. Such swings need the model's uniform layer, and may not be real. Near or below the simulated amounts of C*, DFT's layers rebuild the face or react, so their saturation is unsure, and a real face may go on reacting.", "rev-vdW-DF2": 673.0, "r²SCAN+rVV10": 723.0, "optB88-vdW": 698.0, "RPBE": 873.0}, {"member": "Rh(CH2CHCHCH2)Cp", "note": "With shared crowding, none. The cycles already deposit from 723 K in rev-vdW-DF2 (solid C), 398 K in r²SCAN+rVV10 (solid C) and 673 K in optB88-vdW (solid C), and only the favouring of that solid keeps this from counting. How much of it would form wasn't calculated. As the precursor lands, a ligand already lets go of much of its hold on the metal, so its binding includes that, and its first barriers aren't those of the whole molecule. Whether a search finds such a form is partly chance, and can make similar precursors' binding differ by over 2 eV. The precursor's carbon has no sink in the model's main runs, so any that stays shuts the face, and limits the growth by assumption. A lack of deposition by the precursor alone, or a window's upper end, is therefore no sign that it's stable. In the other limit, if its carbon can also become graphite with no barrier, which may be too easy, the precursor alone first goes on depositing at 275 °C in rev-vdW-DF2. Only bare C atoms and chains become graphite, so any other fragments can jam the face, and delay that by over 100 K. At 375 to 400 °C in rev-vdW-DF2; 400 °C in r²SCAN+rVV10; 350 to 400 and 450 °C in optB88-vdW the cycles don't settle, but swing, and their mean is given. Such swings need the model's uniform layer, and may not be real. Near or below the simulated amounts of C*, DFT's layers rebuild the face or react, so their saturation is unsure, and a real face may go on reacting.", "rev-vdW-DF2": 773.0, "r²SCAN+rVV10": 723.0, "optB88-vdW": 723.0, "RPBE": 848.0}, {"member": "Rh(EtCp)(chd)", "note": "None up to 923 K in RPBE. With shared crowding, 898 K. The cycles already deposit from 598 K in rev-vdW-DF2 (solid C), 623 K in r²SCAN+rVV10 (solid C) and 623 K in optB88-vdW (solid C), and only the favouring of that solid keeps this from counting. How much of it would form wasn't calculated. At 400 °C rev-vdW-DF2 favours solid C after Rh(EtCp)(chd), by 0.68 eV an atom. The model keeps such atoms on top, for another dose to remove, so a real film may be less pure, or that solid. The precursor's carbon has no sink in the model's main runs, so any that stays shuts the face, and limits the growth by assumption. A lack of deposition by the precursor alone, or a window's upper end, is therefore no sign that it's stable. In the other limit, if its carbon can also become graphite with no barrier, which may be too easy, the precursor alone first goes on depositing at 275 °C in rev-vdW-DF2. Only bare C atoms and chains become graphite, so any other fragments can jam the face, and delay that by over 100 K. At 350 to 375 °C in optB88-vdW the cycles don't settle, but swing, and their mean is given. Such swings need the model's uniform layer, and may not be real.", "rev-vdW-DF2": 673.0, "r²SCAN+rVV10": 723.0, "optB88-vdW": 673.0}, {"member": "Rh(EtCp)(cod)", "note": "None up to 923 K in RPBE. With shared crowding, 923 K. The cycles already deposit from 648 K in rev-vdW-DF2 (solid C), 648 K in r²SCAN+rVV10 (solid C) and 698 K in optB88-vdW (solid C), and only the favouring of that solid keeps this from counting. How much of it would form wasn't calculated. At 400 °C rev-vdW-DF2 favours solid C after Rh(EtCp)(cod), by 0.65 eV an atom. The model keeps such atoms on top, for another dose to remove, so a real film may be less pure, or that solid. The precursor's carbon has no sink in the model's main runs, so any that stays shuts the face, and limits the growth by assumption. A lack of deposition by the precursor alone, or a window's upper end, is therefore no sign that it's stable. In the other limit, if its carbon can also become graphite with no barrier, which may be too easy, the precursor alone first goes on depositing at 275 °C in rev-vdW-DF2. Only bare C atoms and chains become graphite, so any other fragments can jam the face, and delay that by over 100 K. At 375 to 400 °C in optB88-vdW the cycles don't settle, but swing, and their mean is given. Such swings need the model's uniform layer, and may not be real.", "rev-vdW-DF2": 673.0, "r²SCAN+rVV10": 723.0, "optB88-vdW": 723.0}, {"member": "Rh(MeCp)(chd)", "note": "None up to 923 K in RPBE. With shared crowding, 873 K. The cycles already deposit from 623 K in rev-vdW-DF2 (solid C), 623 K in r²SCAN+rVV10 (solid C) and 623 K in optB88-vdW (solid C), and only the favouring of that solid keeps this from counting. How much of it would form wasn't calculated. At 400 °C rev-vdW-DF2 favours solid C after Rh(MeCp)(chd), by 0.66 eV an atom. The model keeps such atoms on top, for another dose to remove, so a real film may be less pure, or that solid. The precursor's carbon has no sink in the model's main runs, so any that stays shuts the face, and limits the growth by assumption. A lack of deposition by the precursor alone, or a window's upper end, is therefore no sign that it's stable. In the other limit, if its carbon can also become graphite with no barrier, which may be too easy, the precursor alone first goes on depositing at 275 °C in rev-vdW-DF2. Only bare C atoms and chains become graphite, so any other fragments can jam the face, and delay that by over 100 K. At 350 to 375 °C in optB88-vdW the cycles don't settle, but swing, and their mean is given. Such swings need the model's uniform layer, and may not be real.", "rev-vdW-DF2": 673.0, "r²SCAN+rVV10": 723.0, "optB88-vdW": 648.0}, {"member": "Rh(acac)(CO)2", "note": "The cycles already deposit from 573 K in rev-vdW-DF2 (solid C), 598 K in r²SCAN+rVV10 (solid C) and 573 K in optB88-vdW (solid C), and only the favouring of that solid keeps this from counting. How much of it would form wasn't calculated. At 400 °C rev-vdW-DF2 favours solid C after Rh(acac)(CO)2, by 0.72 eV an atom. The model keeps such atoms on top, for another dose to remove, so a real film may be less pure, or that solid. The precursor's carbon has no sink in the model's main runs, so any that stays shuts the face, and limits the growth by assumption. A lack of deposition by the precursor alone, or a window's upper end, is therefore no sign that it's stable. Only bare C atoms and chains become graphite, so any other fragments can jam the face, and delay that by over 100 K. Near or below the simulated amounts of C*, DFT's layers rebuild the face or react, so their saturation is unsure, and a real face may go on reacting.", "rev-vdW-DF2": 673.0, "r²SCAN+rVV10": 723.0, "optB88-vdW": 673.0, "RPBE": 748.0}, {"member": "Rh(acac)(cod)", "note": "None up to 923 K in RPBE. With shared crowding, 923 K. The cycles already deposit from 623 K in rev-vdW-DF2 (solid C), 648 K in r²SCAN+rVV10 (solid C) and 598 K in optB88-vdW (solid C), and only the favouring of that solid keeps this from counting. How much of it would form wasn't calculated. At 400 °C rev-vdW-DF2 favours solid C after Rh(acac)(cod), by 0.64 eV an atom. The model keeps such atoms on top, for another dose to remove, so a real film may be less pure, or that solid. The precursor's carbon has no sink in the model's main runs, so any that stays shuts the face, and limits the growth by assumption. A lack of deposition by the precursor alone, or a window's upper end, is therefore no sign that it's stable. In the other limit, if its carbon can also become graphite with no barrier, which may be too easy, the precursor alone first goes on depositing at 275 °C in rev-vdW-DF2. Only bare C atoms and chains become graphite, so any other fragments can jam the face, and delay that by over 100 K. At 350 °C in r²SCAN+rVV10; 300 to 375 °C in optB88-vdW the cycles don't settle, but swing, and their mean is given. Such swings need the model's uniform layer, and may not be real.", "rev-vdW-DF2": 673.0, "r²SCAN+rVV10": 723.0, "optB88-vdW": 648.0}, {"member": "Rh(acac)3", "note": "None up to 923 K in RPBE. With shared crowding, 648 K. The cycles already deposit from 623 K in rev-vdW-DF2 (solid C), 648 K in r²SCAN+rVV10 (solid C) and 598 K in optB88-vdW (solid C), and only the favouring of that solid keeps this from counting. How much of it would form wasn't calculated. At 400 °C rev-vdW-DF2 favours solid C after Rh(acac)3, by 0.28 eV an atom. The model keeps such atoms on top, for another dose to remove, so a real film may be less pure, or that solid. The precursor's carbon has no sink in the model's main runs, so any that stays shuts the face, and limits the growth by assumption. A lack of deposition by the precursor alone, or a window's upper end, is therefore no sign that it's stable. In the other limit, if its carbon can also become graphite with no barrier, which may be too easy, the precursor alone first goes on depositing at 225 °C in rev-vdW-DF2. Only bare C atoms and chains become graphite, so any other fragments can jam the face, and delay that by over 100 K.", "rev-vdW-DF2": 673.0, "r²SCAN+rVV10": 723.0, "optB88-vdW": 648.0}, {"member": "Rh(cod)Cp", "note": "None up to 923 K in RPBE. With shared crowding, 873 K. The cycles already deposit from 648 K in rev-vdW-DF2 (solid C), 648 K in r²SCAN+rVV10 (solid C) and 623 K in optB88-vdW (solid C), and only the favouring of that solid keeps this from counting. How much of it would form wasn't calculated. At 400 °C rev-vdW-DF2 favours solid C after Rh(cod)Cp, by 0.67 eV an atom. The model keeps such atoms on top, for another dose to remove, so a real film may be less pure, or that solid. The precursor's carbon has no sink in the model's main runs, so any that stays shuts the face, and limits the growth by assumption. A lack of deposition by the precursor alone, or a window's upper end, is therefore no sign that it's stable. In the other limit, if its carbon can also become graphite with no barrier, which may be too easy, the precursor alone first goes on depositing at 275 °C in rev-vdW-DF2. Only bare C atoms and chains become graphite, so any other fragments can jam the face, and delay that by over 100 K. At 325 °C in rev-vdW-DF2; 350 to 375 °C in r²SCAN+rVV10; 325 to 400 °C in optB88-vdW the cycles don't settle, but swing, and their mean is given. Such swings need the model's uniform layer, and may not be real.", "rev-vdW-DF2": 673.0, "r²SCAN+rVV10": 723.0, "optB88-vdW": 698.0}, {"member": "Rh(hfac)(CO)2", "note": "With shared crowding, 898 K. The cycles already deposit from 748 K in rev-vdW-DF2 (solid C), 598 K in r²SCAN+rVV10 (solid C) and 698 K in optB88-vdW (solid C), and only the favouring of that solid keeps this from counting. How much of it would form wasn't calculated. The precursor's carbon has no sink in the model's main runs, so any that stays shuts the face, and limits the growth by assumption. A lack of deposition by the precursor alone, or a window's upper end, is therefore no sign that it's stable. In the other limit, if its carbon can also become graphite with no barrier, which may be too easy, the precursor alone still stops up to 650 °C in rev-vdW-DF2. Other residues, or fragments that don't reach bare C, can still shut the face, so that is no sign of stability either. At 500 °C in r²SCAN+rVV10; 300, 400 and 475 °C in optB88-vdW the cycles don't settle, but swing, and their mean is given. Such swings need the model's uniform layer, and may not be real.", "rev-vdW-DF2": 773.0, "r²SCAN+rVV10": 773.0, "optB88-vdW": 748.0, "RPBE": 748.0}, {"member": "RhCp(CO)2", "note": "None up to 923 K in RPBE. With shared crowding, none. The cycles already deposit from 723 K in rev-vdW-DF2 (solid C), 398 K in r²SCAN+rVV10 (solid C) and 598 K in optB88-vdW (solid C), and only the favouring of that solid keeps this from counting. How much of it would form wasn't calculated. As the precursor lands, a ligand already lets go of much of its hold on the metal, so its binding includes that, and its first barriers aren't those of the whole molecule. Whether a search finds such a form is partly chance, and can make similar precursors' binding differ by over 2 eV. The precursor's carbon has no sink in the model's main runs, so any that stays shuts the face, and limits the growth by assumption. A lack of deposition by the precursor alone, or a window's upper end, is therefore no sign that it's stable. Only bare C atoms and chains become graphite, so any other fragments can jam the face, and delay that by over 100 K. At 400 and 550 °C in rev-vdW-DF2; 500 °C in r²SCAN+rVV10; 375 to 400 and 475 °C in optB88-vdW the cycles don't settle, but swing, and their mean is given. Such swings need the model's uniform layer, and may not be real. Near or below the simulated amounts of C*, DFT's layers rebuild the face or react, so their saturation is unsure, and a real face may go on reacting.", "rev-vdW-DF2": 823.0, "r²SCAN+rVV10": 773.0, "optB88-vdW": 748.0}, {"member": "[RhCl(CO)2]2", "note": "With shared crowding, 473 K. The precursor's carbon has no sink in the model's main runs, so any that stays shuts the face, and limits the growth by assumption. A lack of deposition by the precursor alone, or a window's upper end, is therefore no sign that it's stable. In the other limit, if its carbon can also become graphite with no barrier, which may be too easy, the precursor alone first goes on depositing at 200 °C in rev-vdW-DF2. Only bare C atoms and chains become graphite, so any other fragments can jam the face, and delay that by over 100 K. RhCl3 (which is assumed to be as volatile as RhI3) leaves as fast as its vapour pressure in the model allows at 475 to 575 °C in rev-vdW-DF2; 550 to 650 °C in r²SCAN+rVV10; 525 to 650 °C in optB88-vdW. That rate is an upper bound, and the pressure can be several powers of ten off, so any etching, onset or end of growth there is unsure. ", "rev-vdW-DF2": 373.0, "r²SCAN+rVV10": 348.0, "optB88-vdW": 348.0, "RPBE": 448.0}, {"member": "[RhCl(PF3)2]2", "note": "With shared crowding, 448 K.", "rev-vdW-DF2": 373.0, "r²SCAN+rVV10": 398.0, "optB88-vdW": 373.0, "RPBE": 523.0}], "agreement": {"margin": 25.0, "all methods but RPBE": {"on_each_member's_sign": {"agree": 16, "disagree": 0}, "on_each_pair's_order": {"agree": 46, "disagree": 0, "too_close_to_tell": 74}}, "all methods": {"on_each_member's_sign": {"agree": 16, "disagree": 0}, "on_each_pair's_order": {"agree": 44, "disagree": 3, "too_close_to_tell": 73}}, "r²SCAN+rVV10 against rev-vdW-DF2": {"on_each_member's_sign": {"agree": 16, "disagree": 0}, "on_each_pair's_order": {"agree": 50, "disagree": 0, "too_close_to_tell": 70}, "mean_difference": 21.9, "mean_absolute_difference_as_percent_of_the_mean_size": 6.1, "mean_absolute_difference_in_changes_between_members_as_percent_of_their_mean_size": 34.9}, "optB88-vdW against rev-vdW-DF2": {"on_each_member's_sign": {"agree": 16, "disagree": 0}, "on_each_pair's_order": {"agree": 61, "disagree": 0, "too_close_to_tell": 59}, "mean_difference": -10.9, "mean_absolute_difference_as_percent_of_the_mean_size": 3.5, "mean_absolute_difference_in_changes_between_members_as_percent_of_their_mean_size": 29.0}, "RPBE against rev-vdW-DF2": {"on_each_member's_sign": {"agree": 7, "disagree": 0}, "on_each_pair's_order": {"agree": 12, "disagree": 1, "too_close_to_tell": 8}, "mean_difference": 96.4, "mean_absolute_difference_as_percent_of_the_mean_size": 16.5, "mean_absolute_difference_in_changes_between_members_as_percent_of_their_mean_size": 42.2}}}, {"quantity": "the lowest temperature at which the precursor by itself goes on depositing its metal, or a carbide, nitride, oxide or phosphide of it, in K", "methods_and_checks": ["Our own mean-field simulations of thermal ALD on one face of the film, every 25 °C from 50 to 650 °C, with rate constants from plane-wave DFT: rev-vdW-DF2's structures and vibrations, and each functional's single points. Doses are 10 Pa of the precursor for 2 s and 100 Pa of each co-reactant for 10 s. optB88-vdW is close kin to rev-vdW-DF2, and RPBE has no dispersion, which can give a molecule a false barrier to landing. The model has only the film's own surface and buries free carbon only where a quantity says so, so it can miss the decomposition that ends a real window. It assumes that by-products never return, so that an uphill cycle can run, that a dose of Si or B limits itself, and that just one layer of a compound film can react in a cycle, and mixes freely. It also assumes that H and a co-reactant's own species don't crowd the precursor's, though in DFT's layers they do. Many windows rest on that, so a note gives rev-vdW-DF2's value with shared crowding where it differs. Each cycle has its own list of steps, whose choice can change a carbon-bearing precursor's growth hundreds of times, and decide whether there is any. A full layer can jam, since a step's products need their whole size in it, which can give a false lack of growth. Growth can be very sensitive to those sizes: making one residue 7% smaller cut one cycle's a hundredfold, and giving fragments that differ only in H their own sizes, in place of one, moved some onsets by over 200 K, in several functionals alike. Growth counts as the film's where it's near its composition, the precursor doesn't go on depositing with its residues, and no one foreign solid stays favoured, with over one atom a nm² of its foreign elements on the face, through all the doses (in unlimited growth, the precursor's) of the last cycle, or of most of the last ones where they swing. One usually is after some dose, so a real film may be impure. Growth doesn't count as self-limited where a longer dose of the precursor, or of a co-reactant with Al or Zn, was found to raise the deposit steeply, to several layers. All four functionals put every checked deposition from a halide, a carbonyl or RuO4 too far uphill, by about half of its enthalpy's mean size, so a lack of growth, or etching, may be false even where they agree. This model missed our pass mark against published processes (70% of each outcome right, and temperatures within 50 K, better than guessing their median and 75% in order). So did an earlier version, whose cases guided its changes. It ran at its own doses, on flat faces, and is fitted to no case, but wasn't built blind to any. Growth counted, self-limited or not, at any temperature that the paper tried, unless one foreign solid stayed favoured. The figures are rev-vdW-DF2's. Its new cases are too few for a pass. Of 6 processes that grew the metal, it grew it in 3, but all of those are just old cases with one more dose. In 6 that grew an oxide or a nitride, it grew no metal, but nothing else either. For 7 precursors, its temperatures of decomposition were a mean 219 K from the published ones (42% of the absolute temperature; +162 K with its sign), or 120 K (23%; +40 K) if their carbon can become graphite, against 85 K for guessing their median. Many of the published ones are only upper bounds, and one is disputed. On the old cases, which are no test of the changes, it grew the metal in 19 of the 24 that did (RPBE in 4, and rev-vdW-DF2 in 2 if every adsorbate crowds every other), and wrongly in 3 of the 11 that didn't. It was off by 78 K (16%; +58 K) in 18 lowest reported temperatures of growth, against 47 K for guessing, and by 267 K (50%; +255 K) in 8 of decomposition, or 126 K (24%; +37 K) with graphite, against 86 K. Temperatures outside 50 to 650 °C count as those ends, and without graphite 9 of the 15 precursors didn't decompose below 650 °C. Most of the processes that grew the metal burn the ligands of Ru, Rh or Ir, and none confirms the model's growth from a chloride, or of a silicide or an aluminide. The model also missed our pass mark on published processes for Co, Cu, Ni, Pt, W and four nitrides, with no silicide or aluminide among them. They were listed beforehand, but the model was then changed after runs on closely related cycles, and a few weren't calculated. In rev-vdW-DF2 it grew the metal in 13 of 15 that did (7 if every adsorbate crowds every other, and 4 in RPBE), though two of those were only a Cu precursor's own decomposition. The count stayed at 13 until more of nitrogen's steps were added, which made it 14, but that came after these results had been seen, so the gain is no test. It grew the metal in just 2 of 12 more that had been set aside as poorer tests. It grew a conducting nitride in 2 of 10 that did, and only from 450 °C. Of 28 that gave an oxide, another nitride or nothing, it wrongly grew the conductor in 11 (4 with that crowding), and nothing in 14. With O₂ or O₃ as the only co-reactant, all 12 processes of Co, Cu, Ni and W really gave oxides, but it gave the metal in 7. It was off by a mean 122 K (23% of the absolute temperature; +89 K with its sign) in 11 lowest reported temperatures of growth, most of all on the nitrides, against 79 K for guessing their median. In 11 temperatures of decomposition, many only bounds and none on Cu or Ni, it was off by 264 K (51%; +264 K), or 135 K (26%; +84 K) with graphite, against 66 K. Those figures count as 650 °C the 2 that didn't grow below that, and the 7 that didn't decompose (1 with graphite)."], "members": [{"member": "Rh(C2H4)2(acac)", "note": "No temperature can be given in rev-vdW-DF2, r²SCAN+rVV10, optB88-vdW and RPBE. The precursor's carbon has no sink in the model's main runs, so any that stays shuts the face, and limits the growth by assumption. A lack of deposition by the precursor alone, or a window's upper end, is therefore no sign that it's stable. In the other limit, if its carbon can also become graphite with no barrier, which may be too easy, the precursor alone first goes on depositing at 175 °C in rev-vdW-DF2. Only bare C atoms and chains become graphite, so any other fragments can jam the face, and delay that by over 100 K."}, {"member": "Rh(C2H4)2Cp", "note": "No temperature can be given in rev-vdW-DF2, r²SCAN+rVV10, optB88-vdW and RPBE. As the precursor lands, a ligand already lets go of much of its hold on the metal, so its binding includes that, and its first barriers aren't those of the whole molecule. Whether a search finds such a form is partly chance, and can make similar precursors' binding differ by over 2 eV. The precursor's carbon has no sink in the model's main runs, so any that stays shuts the face, and limits the growth by assumption. A lack of deposition by the precursor alone, or a window's upper end, is therefore no sign that it's stable. In the other limit, if its carbon can also become graphite with no barrier, which may be too easy, the precursor alone first goes on depositing at 225 °C in rev-vdW-DF2. Only bare C atoms and chains become graphite, so any other fragments can jam the face, and delay that by over 100 K."}, {"member": "Rh(CH2CHCH2)(CO)2", "note": "No temperature can be given in rev-vdW-DF2, r²SCAN+rVV10, optB88-vdW and RPBE. The precursor's carbon has no sink in the model's main runs, so any that stays shuts the face, and limits the growth by assumption. A lack of deposition by the precursor alone, or a window's upper end, is therefore no sign that it's stable. In the other limit, if its carbon can also become graphite with no barrier, which may be too easy, the precursor alone first goes on depositing at 175 °C in rev-vdW-DF2. Only bare C atoms and chains become graphite, so any other fragments can jam the face, and delay that by over 100 K. Near or below the simulated amounts of C*, DFT's layers rebuild the face or react, so their saturation is unsure, and a real face may go on reacting."}, {"member": "Rh(CH2CHCH2)3", "note": "No temperature can be given in rev-vdW-DF2, r²SCAN+rVV10, optB88-vdW and RPBE. As the precursor lands, a ligand already lets go of much of its hold on the metal, so its binding includes that, and its first barriers aren't those of the whole molecule. Whether a search finds such a form is partly chance, and can make similar precursors' binding differ by over 2 eV. The precursor's carbon has no sink in the model's main runs, so any that stays shuts the face, and limits the growth by assumption. A lack of deposition by the precursor alone, or a window's upper end, is therefore no sign that it's stable. In the other limit, if its carbon can also become graphite with no barrier, which may be too easy, the precursor alone first goes on depositing at 200 °C in rev-vdW-DF2. Only bare C atoms and chains become graphite, so any other fragments can jam the face, and delay that by over 100 K. Near or below the simulated amounts of C*, DFT's layers rebuild the face or react, so their saturation is unsure, and a real face may go on reacting."}, {"member": "Rh(CH2CHCHCH2)Cp", "note": "No temperature can be given in rev-vdW-DF2, r²SCAN+rVV10, optB88-vdW and RPBE. As the precursor lands, a ligand already lets go of much of its hold on the metal, so its binding includes that, and its first barriers aren't those of the whole molecule. Whether a search finds such a form is partly chance, and can make similar precursors' binding differ by over 2 eV. The precursor's carbon has no sink in the model's main runs, so any that stays shuts the face, and limits the growth by assumption. A lack of deposition by the precursor alone, or a window's upper end, is therefore no sign that it's stable. In the other limit, if its carbon can also become graphite with no barrier, which may be too easy, the precursor alone first goes on depositing at 275 °C in rev-vdW-DF2. Only bare C atoms and chains become graphite, so any other fragments can jam the face, and delay that by over 100 K. Near or below the simulated amounts of C*, DFT's layers rebuild the face or react, so their saturation is unsure, and a real face may go on reacting."}, {"member": "Rh(EtCp)(chd)", "note": "No temperature can be given in rev-vdW-DF2, r²SCAN+rVV10, optB88-vdW and RPBE. The precursor's carbon has no sink in the model's main runs, so any that stays shuts the face, and limits the growth by assumption. A lack of deposition by the precursor alone, or a window's upper end, is therefore no sign that it's stable. In the other limit, if its carbon can also become graphite with no barrier, which may be too easy, the precursor alone first goes on depositing at 275 °C in rev-vdW-DF2. Only bare C atoms and chains become graphite, so any other fragments can jam the face, and delay that by over 100 K."}, {"member": "Rh(EtCp)(cod)", "note": "No temperature can be given in rev-vdW-DF2, r²SCAN+rVV10, optB88-vdW and RPBE. The precursor's carbon has no sink in the model's main runs, so any that stays shuts the face, and limits the growth by assumption. A lack of deposition by the precursor alone, or a window's upper end, is therefore no sign that it's stable. In the other limit, if its carbon can also become graphite with no barrier, which may be too easy, the precursor alone first goes on depositing at 275 °C in rev-vdW-DF2. Only bare C atoms and chains become graphite, so any other fragments can jam the face, and delay that by over 100 K."}, {"member": "Rh(MeCp)(chd)", "note": "No temperature can be given in rev-vdW-DF2, r²SCAN+rVV10, optB88-vdW and RPBE. The precursor's carbon has no sink in the model's main runs, so any that stays shuts the face, and limits the growth by assumption. A lack of deposition by the precursor alone, or a window's upper end, is therefore no sign that it's stable. In the other limit, if its carbon can also become graphite with no barrier, which may be too easy, the precursor alone first goes on depositing at 275 °C in rev-vdW-DF2. Only bare C atoms and chains become graphite, so any other fragments can jam the face, and delay that by over 100 K."}, {"member": "Rh(acac)(CO)2", "note": "No temperature can be given in rev-vdW-DF2, r²SCAN+rVV10, optB88-vdW and RPBE. The precursor's carbon has no sink in the model's main runs, so any that stays shuts the face, and limits the growth by assumption. A lack of deposition by the precursor alone, or a window's upper end, is therefore no sign that it's stable. Only bare C atoms and chains become graphite, so any other fragments can jam the face, and delay that by over 100 K. Near or below the simulated amounts of C*, DFT's layers rebuild the face or react, so their saturation is unsure, and a real face may go on reacting."}, {"member": "Rh(acac)(cod)", "note": "No temperature can be given in rev-vdW-DF2, r²SCAN+rVV10, optB88-vdW and RPBE. The precursor's carbon has no sink in the model's main runs, so any that stays shuts the face, and limits the growth by assumption. A lack of deposition by the precursor alone, or a window's upper end, is therefore no sign that it's stable. In the other limit, if its carbon can also become graphite with no barrier, which may be too easy, the precursor alone first goes on depositing at 275 °C in rev-vdW-DF2. Only bare C atoms and chains become graphite, so any other fragments can jam the face, and delay that by over 100 K."}, {"member": "Rh(acac)3", "note": "No temperature can be given in rev-vdW-DF2, r²SCAN+rVV10, optB88-vdW and RPBE. The precursor's carbon has no sink in the model's main runs, so any that stays shuts the face, and limits the growth by assumption. A lack of deposition by the precursor alone, or a window's upper end, is therefore no sign that it's stable. In the other limit, if its carbon can also become graphite with no barrier, which may be too easy, the precursor alone first goes on depositing at 225 °C in rev-vdW-DF2. Only bare C atoms and chains become graphite, so any other fragments can jam the face, and delay that by over 100 K."}, {"member": "Rh(cod)Cp", "note": "No temperature can be given in rev-vdW-DF2, r²SCAN+rVV10, optB88-vdW and RPBE. The precursor's carbon has no sink in the model's main runs, so any that stays shuts the face, and limits the growth by assumption. A lack of deposition by the precursor alone, or a window's upper end, is therefore no sign that it's stable. In the other limit, if its carbon can also become graphite with no barrier, which may be too easy, the precursor alone first goes on depositing at 275 °C in rev-vdW-DF2. Only bare C atoms and chains become graphite, so any other fragments can jam the face, and delay that by over 100 K."}, {"member": "Rh(hfac)(CO)2", "note": "No temperature can be given in rev-vdW-DF2, r²SCAN+rVV10, optB88-vdW and RPBE. The precursor's carbon has no sink in the model's main runs, so any that stays shuts the face, and limits the growth by assumption. A lack of deposition by the precursor alone, or a window's upper end, is therefore no sign that it's stable. In the other limit, if its carbon can also become graphite with no barrier, which may be too easy, the precursor alone still stops up to 650 °C in rev-vdW-DF2. Other residues, or fragments that don't reach bare C, can still shut the face, so that is no sign of stability either."}, {"member": "RhCp(CO)2", "note": "No temperature can be given in rev-vdW-DF2, r²SCAN+rVV10, optB88-vdW and RPBE. As the precursor lands, a ligand already lets go of much of its hold on the metal, so its binding includes that, and its first barriers aren't those of the whole molecule. Whether a search finds such a form is partly chance, and can make similar precursors' binding differ by over 2 eV. The precursor's carbon has no sink in the model's main runs, so any that stays shuts the face, and limits the growth by assumption. A lack of deposition by the precursor alone, or a window's upper end, is therefore no sign that it's stable. Only bare C atoms and chains become graphite, so any other fragments can jam the face, and delay that by over 100 K. Near or below the simulated amounts of C*, DFT's layers rebuild the face or react, so their saturation is unsure, and a real face may go on reacting."}, {"member": "[RhCl(CO)2]2", "note": "The precursor's carbon has no sink in the model's main runs, so any that stays shuts the face, and limits the growth by assumption. A lack of deposition by the precursor alone, or a window's upper end, is therefore no sign that it's stable. In the other limit, if its carbon can also become graphite with no barrier, which may be too easy, the precursor alone first goes on depositing at 200 °C in rev-vdW-DF2. Only bare C atoms and chains become graphite, so any other fragments can jam the face, and delay that by over 100 K. RhCl3 (which is assumed to be as volatile as RhI3) leaves as fast as its vapour pressure in the model allows at 475 to 575 °C in rev-vdW-DF2; 550 to 650 °C in r²SCAN+rVV10; 525 to 650 °C in optB88-vdW. That rate is an upper bound, and the pressure can be several powers of ten off, so any etching, onset or end of growth there is unsure.", "rev-vdW-DF2": 473.0, "r²SCAN+rVV10": 548.0, "optB88-vdW": 473.0, "RPBE": 448.0}, {"member": "[RhCl(PF3)2]2", "rev-vdW-DF2": 623.0, "r²SCAN+rVV10": 698.0, "optB88-vdW": 648.0, "RPBE": 598.0}], "agreement": {"margin": 25.0, "all methods but RPBE": {"on_each_member's_sign": {"agree": 2, "disagree": 0}, "on_each_pair's_order": {"agree": 1, "disagree": 0}}, "all methods": {"on_each_member's_sign": {"agree": 2, "disagree": 0}, "on_each_pair's_order": {"agree": 1, "disagree": 0}}, "r²SCAN+rVV10 against rev-vdW-DF2": {"on_each_member's_sign": {"agree": 2, "disagree": 0}, "on_each_pair's_order": {"agree": 1, "disagree": 0}, "mean_difference": 75.0, "mean_absolute_difference_as_percent_of_the_mean_size": 13.7, "mean_absolute_difference_in_changes_between_members_as_percent_of_their_mean_size": 0.0}, "optB88-vdW against rev-vdW-DF2": {"on_each_member's_sign": {"agree": 2, "disagree": 0}, "on_each_pair's_order": {"agree": 1, "disagree": 0}, "mean_difference": 12.5, "mean_absolute_difference_as_percent_of_the_mean_size": 2.3, "mean_absolute_difference_in_changes_between_members_as_percent_of_their_mean_size": 16.7}, "RPBE against rev-vdW-DF2": {"on_each_member's_sign": {"agree": 2, "disagree": 0}, "on_each_pair's_order": {"agree": 1, "disagree": 0}, "mean_difference": -25.0, "mean_absolute_difference_as_percent_of_the_mean_size": 4.6, "mean_absolute_difference_in_changes_between_members_as_percent_of_their_mean_size": 0.0}}}, {"quantity": "the lowest temperature at which one dose of the precursor by itself leaves a C atom a nm² in broken ligands, in K", "methods_and_checks": ["Our own mean-field simulations of thermal ALD on one face of the film, every 25 °C from 50 to 650 °C, with rate constants from plane-wave DFT: rev-vdW-DF2's structures and vibrations, and each functional's single points. Doses are 10 Pa of the precursor for 2 s and 100 Pa of each co-reactant for 10 s. optB88-vdW is close kin to rev-vdW-DF2, and RPBE has no dispersion, which can give a molecule a false barrier to landing. The model has only the film's own surface and buries free carbon only where a quantity says so, so it can miss the decomposition that ends a real window. It assumes that by-products never return, so that an uphill cycle can run, that a dose of Si or B limits itself, and that just one layer of a compound film can react in a cycle, and mixes freely. It also assumes that H and a co-reactant's own species don't crowd the precursor's, though in DFT's layers they do. Many windows rest on that, so a note gives rev-vdW-DF2's value with shared crowding where it differs. Each cycle has its own list of steps, whose choice can change a carbon-bearing precursor's growth hundreds of times, and decide whether there is any. A full layer can jam, since a step's products need their whole size in it, which can give a false lack of growth. Growth can be very sensitive to those sizes: making one residue 7% smaller cut one cycle's a hundredfold, and giving fragments that differ only in H their own sizes, in place of one, moved some onsets by over 200 K, in several functionals alike. Growth counts as the film's where it's near its composition, the precursor doesn't go on depositing with its residues, and no one foreign solid stays favoured, with over one atom a nm² of its foreign elements on the face, through all the doses (in unlimited growth, the precursor's) of the last cycle, or of most of the last ones where they swing. One usually is after some dose, so a real film may be impure. Growth doesn't count as self-limited where a longer dose of the precursor, or of a co-reactant with Al or Zn, was found to raise the deposit steeply, to several layers. All four functionals put every checked deposition from a halide, a carbonyl or RuO4 too far uphill, by about half of its enthalpy's mean size, so a lack of growth, or etching, may be false even where they agree. This model missed our pass mark against published processes (70% of each outcome right, and temperatures within 50 K, better than guessing their median and 75% in order). So did an earlier version, whose cases guided its changes. It ran at its own doses, on flat faces, and is fitted to no case, but wasn't built blind to any. Growth counted, self-limited or not, at any temperature that the paper tried, unless one foreign solid stayed favoured. The figures are rev-vdW-DF2's. Its new cases are too few for a pass. Of 6 processes that grew the metal, it grew it in 3, but all of those are just old cases with one more dose. In 6 that grew an oxide or a nitride, it grew no metal, but nothing else either. For 7 precursors, its temperatures of decomposition were a mean 219 K from the published ones (42% of the absolute temperature; +162 K with its sign), or 120 K (23%; +40 K) if their carbon can become graphite, against 85 K for guessing their median. Many of the published ones are only upper bounds, and one is disputed. On the old cases, which are no test of the changes, it grew the metal in 19 of the 24 that did (RPBE in 4, and rev-vdW-DF2 in 2 if every adsorbate crowds every other), and wrongly in 3 of the 11 that didn't. It was off by 78 K (16%; +58 K) in 18 lowest reported temperatures of growth, against 47 K for guessing, and by 267 K (50%; +255 K) in 8 of decomposition, or 126 K (24%; +37 K) with graphite, against 86 K. Temperatures outside 50 to 650 °C count as those ends, and without graphite 9 of the 15 precursors didn't decompose below 650 °C. Most of the processes that grew the metal burn the ligands of Ru, Rh or Ir, and none confirms the model's growth from a chloride, or of a silicide or an aluminide. The model also missed our pass mark on published processes for Co, Cu, Ni, Pt, W and four nitrides, with no silicide or aluminide among them. They were listed beforehand, but the model was then changed after runs on closely related cycles, and a few weren't calculated. In rev-vdW-DF2 it grew the metal in 13 of 15 that did (7 if every adsorbate crowds every other, and 4 in RPBE), though two of those were only a Cu precursor's own decomposition. The count stayed at 13 until more of nitrogen's steps were added, which made it 14, but that came after these results had been seen, so the gain is no test. It grew the metal in just 2 of 12 more that had been set aside as poorer tests. It grew a conducting nitride in 2 of 10 that did, and only from 450 °C. Of 28 that gave an oxide, another nitride or nothing, it wrongly grew the conductor in 11 (4 with that crowding), and nothing in 14. With O₂ or O₃ as the only co-reactant, all 12 processes of Co, Cu, Ni and W really gave oxides, but it gave the metal in 7. It was off by a mean 122 K (23% of the absolute temperature; +89 K with its sign) in 11 lowest reported temperatures of growth, most of all on the nitrides, against 79 K for guessing their median. In 11 temperatures of decomposition, many only bounds and none on Cu or Ni, it was off by 264 K (51%; +264 K), or 135 K (26%; +84 K) with graphite, against 66 K. Those figures count as 650 °C the 2 that didn't grow below that, and the 7 that didn't decompose (1 with graphite)."], "members": [{"member": "Rh(C2H4)2(acac)", "note": "None up to 923 K in RPBE. Perhaps lower in rev-vdW-DF2, r²SCAN+rVV10 and optB88-vdW. The precursor's carbon has no sink in the model's main runs, so any that stays shuts the face, and limits the growth by assumption. A lack of deposition by the precursor alone, or a window's upper end, is therefore no sign that it's stable. In the other limit, if its carbon can also become graphite with no barrier, which may be too easy, the precursor alone first goes on depositing at 175 °C in rev-vdW-DF2. Only bare C atoms and chains become graphite, so any other fragments can jam the face, and delay that by over 100 K.", "rev-vdW-DF2": 323.0, "r²SCAN+rVV10": 323.0, "optB88-vdW": 323.0}, {"member": "Rh(C2H4)2Cp", "note": "Perhaps lower in rev-vdW-DF2, r²SCAN+rVV10 and optB88-vdW. As the precursor lands, a ligand already lets go of much of its hold on the metal, so its binding includes that, and its first barriers aren't those of the whole molecule. Whether a search finds such a form is partly chance, and can make similar precursors' binding differ by over 2 eV. The precursor's carbon has no sink in the model's main runs, so any that stays shuts the face, and limits the growth by assumption. A lack of deposition by the precursor alone, or a window's upper end, is therefore no sign that it's stable. In the other limit, if its carbon can also become graphite with no barrier, which may be too easy, the precursor alone first goes on depositing at 225 °C in rev-vdW-DF2. Only bare C atoms and chains become graphite, so any other fragments can jam the face, and delay that by over 100 K.", "rev-vdW-DF2": 323.0, "r²SCAN+rVV10": 323.0, "optB88-vdW": 323.0, "RPBE": 373.0}, {"member": "Rh(CH2CHCH2)(CO)2", "note": "Perhaps lower in rev-vdW-DF2, r²SCAN+rVV10, optB88-vdW and RPBE. The precursor's carbon has no sink in the model's main runs, so any that stays shuts the face, and limits the growth by assumption. A lack of deposition by the precursor alone, or a window's upper end, is therefore no sign that it's stable. In the other limit, if its carbon can also become graphite with no barrier, which may be too easy, the precursor alone first goes on depositing at 175 °C in rev-vdW-DF2. Only bare C atoms and chains become graphite, so any other fragments can jam the face, and delay that by over 100 K. Near or below the simulated amounts of C*, DFT's layers rebuild the face or react, so their saturation is unsure, and a real face may go on reacting.", "rev-vdW-DF2": 323.0, "r²SCAN+rVV10": 323.0, "optB88-vdW": 323.0, "RPBE": 323.0}, {"member": "Rh(CH2CHCH2)3", "note": "Perhaps lower in rev-vdW-DF2, r²SCAN+rVV10, optB88-vdW and RPBE. As the precursor lands, a ligand already lets go of much of its hold on the metal, so its binding includes that, and its first barriers aren't those of the whole molecule. Whether a search finds such a form is partly chance, and can make similar precursors' binding differ by over 2 eV. The precursor's carbon has no sink in the model's main runs, so any that stays shuts the face, and limits the growth by assumption. A lack of deposition by the precursor alone, or a window's upper end, is therefore no sign that it's stable. In the other limit, if its carbon can also become graphite with no barrier, which may be too easy, the precursor alone first goes on depositing at 200 °C in rev-vdW-DF2. Only bare C atoms and chains become graphite, so any other fragments can jam the face, and delay that by over 100 K. Near or below the simulated amounts of C*, DFT's layers rebuild the face or react, so their saturation is unsure, and a real face may go on reacting.", "rev-vdW-DF2": 323.0, "r²SCAN+rVV10": 323.0, "optB88-vdW": 323.0, "RPBE": 323.0}, {"member": "Rh(CH2CHCHCH2)Cp", "note": "Perhaps lower in rev-vdW-DF2, r²SCAN+rVV10, optB88-vdW and RPBE. As the precursor lands, a ligand already lets go of much of its hold on the metal, so its binding includes that, and its first barriers aren't those of the whole molecule. Whether a search finds such a form is partly chance, and can make similar precursors' binding differ by over 2 eV. The precursor's carbon has no sink in the model's main runs, so any that stays shuts the face, and limits the growth by assumption. A lack of deposition by the precursor alone, or a window's upper end, is therefore no sign that it's stable. In the other limit, if its carbon can also become graphite with no barrier, which may be too easy, the precursor alone first goes on depositing at 275 °C in rev-vdW-DF2. Only bare C atoms and chains become graphite, so any other fragments can jam the face, and delay that by over 100 K. Near or below the simulated amounts of C*, DFT's layers rebuild the face or react, so their saturation is unsure, and a real face may go on reacting.", "rev-vdW-DF2": 323.0, "r²SCAN+rVV10": 323.0, "optB88-vdW": 323.0, "RPBE": 323.0}, {"member": "Rh(EtCp)(chd)", "note": "None up to 923 K in RPBE. Perhaps lower in rev-vdW-DF2, r²SCAN+rVV10 and optB88-vdW. The precursor's carbon has no sink in the model's main runs, so any that stays shuts the face, and limits the growth by assumption. A lack of deposition by the precursor alone, or a window's upper end, is therefore no sign that it's stable. In the other limit, if its carbon can also become graphite with no barrier, which may be too easy, the precursor alone first goes on depositing at 275 °C in rev-vdW-DF2. Only bare C atoms and chains become graphite, so any other fragments can jam the face, and delay that by over 100 K.", "rev-vdW-DF2": 323.0, "r²SCAN+rVV10": 323.0, "optB88-vdW": 323.0}, {"member": "Rh(EtCp)(cod)", "note": "Perhaps lower in rev-vdW-DF2, r²SCAN+rVV10 and optB88-vdW. The precursor's carbon has no sink in the model's main runs, so any that stays shuts the face, and limits the growth by assumption. A lack of deposition by the precursor alone, or a window's upper end, is therefore no sign that it's stable. In the other limit, if its carbon can also become graphite with no barrier, which may be too easy, the precursor alone first goes on depositing at 275 °C in rev-vdW-DF2. Only bare C atoms and chains become graphite, so any other fragments can jam the face, and delay that by over 100 K.", "rev-vdW-DF2": 323.0, "r²SCAN+rVV10": 323.0, "optB88-vdW": 323.0, "RPBE": 873.0}, {"member": "Rh(MeCp)(chd)", "note": "None up to 923 K in RPBE. Perhaps lower in rev-vdW-DF2, r²SCAN+rVV10 and optB88-vdW. The precursor's carbon has no sink in the model's main runs, so any that stays shuts the face, and limits the growth by assumption. A lack of deposition by the precursor alone, or a window's upper end, is therefore no sign that it's stable. In the other limit, if its carbon can also become graphite with no barrier, which may be too easy, the precursor alone first goes on depositing at 275 °C in rev-vdW-DF2. Only bare C atoms and chains become graphite, so any other fragments can jam the face, and delay that by over 100 K.", "rev-vdW-DF2": 323.0, "r²SCAN+rVV10": 323.0, "optB88-vdW": 323.0}, {"member": "Rh(acac)(CO)2", "note": "Perhaps lower in rev-vdW-DF2, r²SCAN+rVV10, optB88-vdW and RPBE. The precursor's carbon has no sink in the model's main runs, so any that stays shuts the face, and limits the growth by assumption. A lack of deposition by the precursor alone, or a window's upper end, is therefore no sign that it's stable. Only bare C atoms and chains become graphite, so any other fragments can jam the face, and delay that by over 100 K. Near or below the simulated amounts of C*, DFT's layers rebuild the face or react, so their saturation is unsure, and a real face may go on reacting.", "rev-vdW-DF2": 323.0, "r²SCAN+rVV10": 323.0, "optB88-vdW": 323.0, "RPBE": 323.0}, {"member": "Rh(acac)(cod)", "note": "None up to 923 K in RPBE. Perhaps lower in rev-vdW-DF2, r²SCAN+rVV10 and optB88-vdW. The precursor's carbon has no sink in the model's main runs, so any that stays shuts the face, and limits the growth by assumption. A lack of deposition by the precursor alone, or a window's upper end, is therefore no sign that it's stable. In the other limit, if its carbon can also become graphite with no barrier, which may be too easy, the precursor alone first goes on depositing at 275 °C in rev-vdW-DF2. Only bare C atoms and chains become graphite, so any other fragments can jam the face, and delay that by over 100 K.", "rev-vdW-DF2": 323.0, "r²SCAN+rVV10": 323.0, "optB88-vdW": 323.0}, {"member": "Rh(acac)3", "note": "None up to 923 K in RPBE. Perhaps lower in rev-vdW-DF2, r²SCAN+rVV10 and optB88-vdW. The precursor's carbon has no sink in the model's main runs, so any that stays shuts the face, and limits the growth by assumption. A lack of deposition by the precursor alone, or a window's upper end, is therefore no sign that it's stable. In the other limit, if its carbon can also become graphite with no barrier, which may be too easy, the precursor alone first goes on depositing at 225 °C in rev-vdW-DF2. Only bare C atoms and chains become graphite, so any other fragments can jam the face, and delay that by over 100 K.", "rev-vdW-DF2": 323.0, "r²SCAN+rVV10": 323.0, "optB88-vdW": 323.0}, {"member": "Rh(cod)Cp", "note": "None up to 923 K in RPBE. Perhaps lower in rev-vdW-DF2, r²SCAN+rVV10 and optB88-vdW. The precursor's carbon has no sink in the model's main runs, so any that stays shuts the face, and limits the growth by assumption. A lack of deposition by the precursor alone, or a window's upper end, is therefore no sign that it's stable. In the other limit, if its carbon can also become graphite with no barrier, which may be too easy, the precursor alone first goes on depositing at 275 °C in rev-vdW-DF2. Only bare C atoms and chains become graphite, so any other fragments can jam the face, and delay that by over 100 K.", "rev-vdW-DF2": 323.0, "r²SCAN+rVV10": 323.0, "optB88-vdW": 323.0}, {"member": "Rh(hfac)(CO)2", "note": "Perhaps lower in rev-vdW-DF2, r²SCAN+rVV10, optB88-vdW and RPBE. The precursor's carbon has no sink in the model's main runs, so any that stays shuts the face, and limits the growth by assumption. A lack of deposition by the precursor alone, or a window's upper end, is therefore no sign that it's stable. In the other limit, if its carbon can also become graphite with no barrier, which may be too easy, the precursor alone still stops up to 650 °C in rev-vdW-DF2. Other residues, or fragments that don't reach bare C, can still shut the face, so that is no sign of stability either.", "rev-vdW-DF2": 323.0, "r²SCAN+rVV10": 323.0, "optB88-vdW": 323.0, "RPBE": 323.0}, {"member": "RhCp(CO)2", "note": "Perhaps lower in rev-vdW-DF2 and RPBE. As the precursor lands, a ligand already lets go of much of its hold on the metal, so its binding includes that, and its first barriers aren't those of the whole molecule. Whether a search finds such a form is partly chance, and can make similar precursors' binding differ by over 2 eV. The precursor's carbon has no sink in the model's main runs, so any that stays shuts the face, and limits the growth by assumption. A lack of deposition by the precursor alone, or a window's upper end, is therefore no sign that it's stable. Only bare C atoms and chains become graphite, so any other fragments can jam the face, and delay that by over 100 K. Near or below the simulated amounts of C*, DFT's layers rebuild the face or react, so their saturation is unsure, and a real face may go on reacting.", "rev-vdW-DF2": 323.0, "r²SCAN+rVV10": 348.0, "optB88-vdW": 348.0, "RPBE": 323.0}, {"member": "[RhCl(CO)2]2", "note": "None up to 923 K in rev-vdW-DF2, r²SCAN+rVV10, optB88-vdW and RPBE. The precursor's carbon has no sink in the model's main runs, so any that stays shuts the face, and limits the growth by assumption. A lack of deposition by the precursor alone, or a window's upper end, is therefore no sign that it's stable. In the other limit, if its carbon can also become graphite with no barrier, which may be too easy, the precursor alone first goes on depositing at 200 °C in rev-vdW-DF2. Only bare C atoms and chains become graphite, so any other fragments can jam the face, and delay that by over 100 K. RhCl3 (which is assumed to be as volatile as RhI3) leaves as fast as its vapour pressure in the model allows at 475 to 575 °C in rev-vdW-DF2; 550 to 650 °C in r²SCAN+rVV10; 525 to 650 °C in optB88-vdW. That rate is an upper bound, and the pressure can be several powers of ten off, so any etching, onset or end of growth there is unsure."}], "agreement": {"margin": 25.0, "all methods but RPBE": {"on_each_member's_sign": {"agree": 14, "disagree": 0}, "on_each_pair's_order": {"agree": 0, "disagree": 0, "too_close_to_tell": 91}}, "all methods": {"on_each_member's_sign": {"agree": 14, "disagree": 0}, "on_each_pair's_order": {"agree": 0, "disagree": 0, "too_close_to_tell": 91}}, "r²SCAN+rVV10 against rev-vdW-DF2": {"on_each_member's_sign": {"agree": 14, "disagree": 0}, "on_each_pair's_order": {"agree": 0, "disagree": 0, "too_close_to_tell": 91}, "mean_difference": 1.79, "mean_absolute_difference_as_percent_of_the_mean_size": 0.6, "mean_absolute_difference_in_changes_between_members_as_percent_of_their_mean_size": null}, "optB88-vdW against rev-vdW-DF2": {"on_each_member's_sign": {"agree": 14, "disagree": 0}, "on_each_pair's_order": {"agree": 0, "disagree": 0, "too_close_to_tell": 91}, "mean_difference": 1.79, "mean_absolute_difference_as_percent_of_the_mean_size": 0.6, "mean_absolute_difference_in_changes_between_members_as_percent_of_their_mean_size": null}, "RPBE against rev-vdW-DF2": {"on_each_member's_sign": {"agree": 8, "disagree": 0}, "on_each_pair's_order": {"agree": 0, "disagree": 0, "too_close_to_tell": 28}, "mean_difference": 75.0, "mean_absolute_difference_as_percent_of_the_mean_size": 23.2, "mean_absolute_difference_in_changes_between_members_as_percent_of_their_mean_size": null}}}, {"quantity": "the lowest temperature at which the precursor by itself goes on depositing if its carbon can also become graphite with no barrier, in K", "methods_and_checks": ["Our own mean-field simulations of thermal ALD on one face of the film, every 25 °C from 50 to 650 °C, with rate constants from plane-wave DFT: rev-vdW-DF2's structures and vibrations, and each functional's single points. Doses are 10 Pa of the precursor for 2 s and 100 Pa of each co-reactant for 10 s. optB88-vdW is close kin to rev-vdW-DF2, and RPBE has no dispersion, which can give a molecule a false barrier to landing. The model has only the film's own surface and buries free carbon only where a quantity says so, so it can miss the decomposition that ends a real window. It assumes that by-products never return, so that an uphill cycle can run, that a dose of Si or B limits itself, and that just one layer of a compound film can react in a cycle, and mixes freely. It also assumes that H and a co-reactant's own species don't crowd the precursor's, though in DFT's layers they do. Many windows rest on that, so a note gives rev-vdW-DF2's value with shared crowding where it differs. Each cycle has its own list of steps, whose choice can change a carbon-bearing precursor's growth hundreds of times, and decide whether there is any. A full layer can jam, since a step's products need their whole size in it, which can give a false lack of growth. Growth can be very sensitive to those sizes: making one residue 7% smaller cut one cycle's a hundredfold, and giving fragments that differ only in H their own sizes, in place of one, moved some onsets by over 200 K, in several functionals alike. Growth counts as the film's where it's near its composition, the precursor doesn't go on depositing with its residues, and no one foreign solid stays favoured, with over one atom a nm² of its foreign elements on the face, through all the doses (in unlimited growth, the precursor's) of the last cycle, or of most of the last ones where they swing. One usually is after some dose, so a real film may be impure. Growth doesn't count as self-limited where a longer dose of the precursor, or of a co-reactant with Al or Zn, was found to raise the deposit steeply, to several layers. All four functionals put every checked deposition from a halide, a carbonyl or RuO4 too far uphill, by about half of its enthalpy's mean size, so a lack of growth, or etching, may be false even where they agree. This model missed our pass mark against published processes (70% of each outcome right, and temperatures within 50 K, better than guessing their median and 75% in order). So did an earlier version, whose cases guided its changes. It ran at its own doses, on flat faces, and is fitted to no case, but wasn't built blind to any. Growth counted, self-limited or not, at any temperature that the paper tried, unless one foreign solid stayed favoured. The figures are rev-vdW-DF2's. Its new cases are too few for a pass. Of 6 processes that grew the metal, it grew it in 3, but all of those are just old cases with one more dose. In 6 that grew an oxide or a nitride, it grew no metal, but nothing else either. For 7 precursors, its temperatures of decomposition were a mean 219 K from the published ones (42% of the absolute temperature; +162 K with its sign), or 120 K (23%; +40 K) if their carbon can become graphite, against 85 K for guessing their median. Many of the published ones are only upper bounds, and one is disputed. On the old cases, which are no test of the changes, it grew the metal in 19 of the 24 that did (RPBE in 4, and rev-vdW-DF2 in 2 if every adsorbate crowds every other), and wrongly in 3 of the 11 that didn't. It was off by 78 K (16%; +58 K) in 18 lowest reported temperatures of growth, against 47 K for guessing, and by 267 K (50%; +255 K) in 8 of decomposition, or 126 K (24%; +37 K) with graphite, against 86 K. Temperatures outside 50 to 650 °C count as those ends, and without graphite 9 of the 15 precursors didn't decompose below 650 °C. Most of the processes that grew the metal burn the ligands of Ru, Rh or Ir, and none confirms the model's growth from a chloride, or of a silicide or an aluminide. The model also missed our pass mark on published processes for Co, Cu, Ni, Pt, W and four nitrides, with no silicide or aluminide among them. They were listed beforehand, but the model was then changed after runs on closely related cycles, and a few weren't calculated. In rev-vdW-DF2 it grew the metal in 13 of 15 that did (7 if every adsorbate crowds every other, and 4 in RPBE), though two of those were only a Cu precursor's own decomposition. The count stayed at 13 until more of nitrogen's steps were added, which made it 14, but that came after these results had been seen, so the gain is no test. It grew the metal in just 2 of 12 more that had been set aside as poorer tests. It grew a conducting nitride in 2 of 10 that did, and only from 450 °C. Of 28 that gave an oxide, another nitride or nothing, it wrongly grew the conductor in 11 (4 with that crowding), and nothing in 14. With O₂ or O₃ as the only co-reactant, all 12 processes of Co, Cu, Ni and W really gave oxides, but it gave the metal in 7. It was off by a mean 122 K (23% of the absolute temperature; +89 K with its sign) in 11 lowest reported temperatures of growth, most of all on the nitrides, against 79 K for guessing their median. In 11 temperatures of decomposition, many only bounds and none on Cu or Ni, it was off by 264 K (51%; +264 K), or 135 K (26%; +84 K) with graphite, against 66 K. Those figures count as 650 °C the 2 that didn't grow below that, and the 7 that didn't decompose (1 with graphite)."], "members": [{"member": "Rh(C2H4)2(acac)", "note": "No temperature can be given in RPBE. The precursor's carbon has no sink in the model's main runs, so any that stays shuts the face, and limits the growth by assumption. A lack of deposition by the precursor alone, or a window's upper end, is therefore no sign that it's stable. In the other limit, if its carbon can also become graphite with no barrier, which may be too easy, the precursor alone first goes on depositing at 175 °C in rev-vdW-DF2. Only bare C atoms and chains become graphite, so any other fragments can jam the face, and delay that by over 100 K.", "rev-vdW-DF2": 448.0, "r²SCAN+rVV10": 473.0, "optB88-vdW": 423.0}, {"member": "Rh(C2H4)2Cp", "note": "With shared crowding, 473 K. As the precursor lands, a ligand already lets go of much of its hold on the metal, so its binding includes that, and its first barriers aren't those of the whole molecule. Whether a search finds such a form is partly chance, and can make similar precursors' binding differ by over 2 eV. The precursor's carbon has no sink in the model's main runs, so any that stays shuts the face, and limits the growth by assumption. A lack of deposition by the precursor alone, or a window's upper end, is therefore no sign that it's stable. In the other limit, if its carbon can also become graphite with no barrier, which may be too easy, the precursor alone first goes on depositing at 225 °C in rev-vdW-DF2. Only bare C atoms and chains become graphite, so any other fragments can jam the face, and delay that by over 100 K.", "rev-vdW-DF2": 498.0, "r²SCAN+rVV10": 523.0, "optB88-vdW": 448.0, "RPBE": 473.0}, {"member": "Rh(CH2CHCH2)(CO)2", "note": "With shared crowding, 498 K. The precursor's carbon has no sink in the model's main runs, so any that stays shuts the face, and limits the growth by assumption. A lack of deposition by the precursor alone, or a window's upper end, is therefore no sign that it's stable. In the other limit, if its carbon can also become graphite with no barrier, which may be too easy, the precursor alone first goes on depositing at 175 °C in rev-vdW-DF2. Only bare C atoms and chains become graphite, so any other fragments can jam the face, and delay that by over 100 K. Near or below the simulated amounts of C*, DFT's layers rebuild the face or react, so their saturation is unsure, and a real face may go on reacting.", "rev-vdW-DF2": 448.0, "r²SCAN+rVV10": 448.0, "optB88-vdW": 448.0, "RPBE": 473.0}, {"member": "Rh(CH2CHCH2)3", "note": "With shared crowding, 498 K. As the precursor lands, a ligand already lets go of much of its hold on the metal, so its binding includes that, and its first barriers aren't those of the whole molecule. Whether a search finds such a form is partly chance, and can make similar precursors' binding differ by over 2 eV. The precursor's carbon has no sink in the model's main runs, so any that stays shuts the face, and limits the growth by assumption. A lack of deposition by the precursor alone, or a window's upper end, is therefore no sign that it's stable. In the other limit, if its carbon can also become graphite with no barrier, which may be too easy, the precursor alone first goes on depositing at 200 °C in rev-vdW-DF2. Only bare C atoms and chains become graphite, so any other fragments can jam the face, and delay that by over 100 K. Near or below the simulated amounts of C*, DFT's layers rebuild the face or react, so their saturation is unsure, and a real face may go on reacting.", "rev-vdW-DF2": 473.0, "r²SCAN+rVV10": 473.0, "optB88-vdW": 473.0, "RPBE": 473.0}, {"member": "Rh(CH2CHCHCH2)Cp", "note": "As the precursor lands, a ligand already lets go of much of its hold on the metal, so its binding includes that, and its first barriers aren't those of the whole molecule. Whether a search finds such a form is partly chance, and can make similar precursors' binding differ by over 2 eV. The precursor's carbon has no sink in the model's main runs, so any that stays shuts the face, and limits the growth by assumption. A lack of deposition by the precursor alone, or a window's upper end, is therefore no sign that it's stable. In the other limit, if its carbon can also become graphite with no barrier, which may be too easy, the precursor alone first goes on depositing at 275 °C in rev-vdW-DF2. Only bare C atoms and chains become graphite, so any other fragments can jam the face, and delay that by over 100 K. Near or below the simulated amounts of C*, DFT's layers rebuild the face or react, so their saturation is unsure, and a real face may go on reacting.", "rev-vdW-DF2": 548.0, "r²SCAN+rVV10": 623.0, "optB88-vdW": 473.0, "RPBE": 473.0}, {"member": "Rh(EtCp)(chd)", "note": "No temperature can be given in RPBE. With shared crowding, 573 K. The precursor's carbon has no sink in the model's main runs, so any that stays shuts the face, and limits the growth by assumption. A lack of deposition by the precursor alone, or a window's upper end, is therefore no sign that it's stable. In the other limit, if its carbon can also become graphite with no barrier, which may be too easy, the precursor alone first goes on depositing at 275 °C in rev-vdW-DF2. Only bare C atoms and chains become graphite, so any other fragments can jam the face, and delay that by over 100 K.", "rev-vdW-DF2": 548.0, "r²SCAN+rVV10": 598.0, "optB88-vdW": 548.0}, {"member": "Rh(EtCp)(cod)", "note": "No temperature can be given in RPBE. With shared crowding, 573 K. The precursor's carbon has no sink in the model's main runs, so any that stays shuts the face, and limits the growth by assumption. A lack of deposition by the precursor alone, or a window's upper end, is therefore no sign that it's stable. In the other limit, if its carbon can also become graphite with no barrier, which may be too easy, the precursor alone first goes on depositing at 275 °C in rev-vdW-DF2. Only bare C atoms and chains become graphite, so any other fragments can jam the face, and delay that by over 100 K.", "rev-vdW-DF2": 548.0, "r²SCAN+rVV10": 598.0, "optB88-vdW": 548.0}, {"member": "Rh(MeCp)(chd)", "note": "No temperature can be given in RPBE. The precursor's carbon has no sink in the model's main runs, so any that stays shuts the face, and limits the growth by assumption. A lack of deposition by the precursor alone, or a window's upper end, is therefore no sign that it's stable. In the other limit, if its carbon can also become graphite with no barrier, which may be too easy, the precursor alone first goes on depositing at 275 °C in rev-vdW-DF2. Only bare C atoms and chains become graphite, so any other fragments can jam the face, and delay that by over 100 K.", "rev-vdW-DF2": 548.0, "r²SCAN+rVV10": 573.0, "optB88-vdW": 548.0}, {"member": "Rh(acac)(CO)2", "note": "The precursor's carbon has no sink in the model's main runs, so any that stays shuts the face, and limits the growth by assumption. A lack of deposition by the precursor alone, or a window's upper end, is therefore no sign that it's stable. Only bare C atoms and chains become graphite, so any other fragments can jam the face, and delay that by over 100 K. Near or below the simulated amounts of C*, DFT's layers rebuild the face or react, so their saturation is unsure, and a real face may go on reacting.", "rev-vdW-DF2": 398.0, "r²SCAN+rVV10": 448.0, "optB88-vdW": 448.0, "RPBE": 398.0}, {"member": "Rh(acac)(cod)", "note": "No temperature can be given in RPBE. The precursor's carbon has no sink in the model's main runs, so any that stays shuts the face, and limits the growth by assumption. A lack of deposition by the precursor alone, or a window's upper end, is therefore no sign that it's stable. In the other limit, if its carbon can also become graphite with no barrier, which may be too easy, the precursor alone first goes on depositing at 275 °C in rev-vdW-DF2. Only bare C atoms and chains become graphite, so any other fragments can jam the face, and delay that by over 100 K.", "rev-vdW-DF2": 548.0, "r²SCAN+rVV10": 598.0, "optB88-vdW": 548.0}, {"member": "Rh(acac)3", "note": "No temperature can be given in RPBE. The precursor's carbon has no sink in the model's main runs, so any that stays shuts the face, and limits the growth by assumption. A lack of deposition by the precursor alone, or a window's upper end, is therefore no sign that it's stable. In the other limit, if its carbon can also become graphite with no barrier, which may be too easy, the precursor alone first goes on depositing at 225 °C in rev-vdW-DF2. Only bare C atoms and chains become graphite, so any other fragments can jam the face, and delay that by over 100 K.", "rev-vdW-DF2": 498.0, "r²SCAN+rVV10": 523.0, "optB88-vdW": 473.0}, {"member": "Rh(cod)Cp", "note": "No temperature can be given in RPBE. The precursor's carbon has no sink in the model's main runs, so any that stays shuts the face, and limits the growth by assumption. A lack of deposition by the precursor alone, or a window's upper end, is therefore no sign that it's stable. In the other limit, if its carbon can also become graphite with no barrier, which may be too easy, the precursor alone first goes on depositing at 275 °C in rev-vdW-DF2. Only bare C atoms and chains become graphite, so any other fragments can jam the face, and delay that by over 100 K.", "rev-vdW-DF2": 548.0, "r²SCAN+rVV10": 598.0, "optB88-vdW": 573.0}, {"member": "Rh(hfac)(CO)2", "note": "No temperature can be given in rev-vdW-DF2, r²SCAN+rVV10, optB88-vdW and RPBE. The precursor's carbon has no sink in the model's main runs, so any that stays shuts the face, and limits the growth by assumption. A lack of deposition by the precursor alone, or a window's upper end, is therefore no sign that it's stable. In the other limit, if its carbon can also become graphite with no barrier, which may be too easy, the precursor alone still stops up to 650 °C in rev-vdW-DF2. Other residues, or fragments that don't reach bare C, can still shut the face, so that is no sign of stability either."}, {"member": "RhCp(CO)2", "note": "As the precursor lands, a ligand already lets go of much of its hold on the metal, so its binding includes that, and its first barriers aren't those of the whole molecule. Whether a search finds such a form is partly chance, and can make similar precursors' binding differ by over 2 eV. The precursor's carbon has no sink in the model's main runs, so any that stays shuts the face, and limits the growth by assumption. A lack of deposition by the precursor alone, or a window's upper end, is therefore no sign that it's stable. Only bare C atoms and chains become graphite, so any other fragments can jam the face, and delay that by over 100 K. Near or below the simulated amounts of C*, DFT's layers rebuild the face or react, so their saturation is unsure, and a real face may go on reacting.", "rev-vdW-DF2": 523.0, "r²SCAN+rVV10": 548.0, "optB88-vdW": 498.0, "RPBE": 498.0}, {"member": "[RhCl(CO)2]2", "note": "The precursor's carbon has no sink in the model's main runs, so any that stays shuts the face, and limits the growth by assumption. A lack of deposition by the precursor alone, or a window's upper end, is therefore no sign that it's stable. In the other limit, if its carbon can also become graphite with no barrier, which may be too easy, the precursor alone first goes on depositing at 200 °C in rev-vdW-DF2. Only bare C atoms and chains become graphite, so any other fragments can jam the face, and delay that by over 100 K. RhCl3 (which is assumed to be as volatile as RhI3) leaves as fast as its vapour pressure in the model allows at 475 to 575 °C in rev-vdW-DF2; 550 to 650 °C in r²SCAN+rVV10; 525 to 650 °C in optB88-vdW. That rate is an upper bound, and the pressure can be several powers of ten off, so any etching, onset or end of growth there is unsure.", "rev-vdW-DF2": 473.0, "r²SCAN+rVV10": 548.0, "optB88-vdW": 473.0, "RPBE": 448.0}], "agreement": {"margin": 25.0, "all methods but RPBE": {"on_each_member's_sign": {"agree": 14, "disagree": 0}, "on_each_pair's_order": {"agree": 39, "disagree": 1, "too_close_to_tell": 51}}, "all methods": {"on_each_member's_sign": {"agree": 14, "disagree": 0}, "on_each_pair's_order": {"agree": 38, "disagree": 1, "too_close_to_tell": 52}}, "r²SCAN+rVV10 against rev-vdW-DF2": {"on_each_member's_sign": {"agree": 14, "disagree": 0}, "on_each_pair's_order": {"agree": 52, "disagree": 0, "too_close_to_tell": 39}, "mean_difference": 37.5, "mean_absolute_difference_as_percent_of_the_mean_size": 7.4, "mean_absolute_difference_in_changes_between_members_as_percent_of_their_mean_size": 48.3}, "optB88-vdW against rev-vdW-DF2": {"on_each_member's_sign": {"agree": 14, "disagree": 0}, "on_each_pair's_order": {"agree": 40, "disagree": 0, "too_close_to_tell": 51}, "mean_difference": -8.93, "mean_absolute_difference_as_percent_of_the_mean_size": 3.9, "mean_absolute_difference_in_changes_between_members_as_percent_of_their_mean_size": 59.2}, "RPBE against rev-vdW-DF2": {"on_each_member's_sign": {"agree": 7, "disagree": 0}, "on_each_pair's_order": {"agree": 7, "disagree": 0, "too_close_to_tell": 14}, "mean_difference": -17.9, "mean_absolute_difference_as_percent_of_the_mean_size": 5.2, "mean_absolute_difference_in_changes_between_members_as_percent_of_their_mean_size": 60.0}}}, {"quantity": "the width of the film's window of self-limited growth up to 400 °C, in K (25 for each temperature in it)", "methods_and_checks": ["Our own mean-field simulations of thermal ALD on one face of the film, every 25 °C from 50 to 650 °C, with rate constants from plane-wave DFT: rev-vdW-DF2's structures and vibrations, and each functional's single points. Doses are 10 Pa of the precursor for 2 s and 100 Pa of each co-reactant for 10 s. optB88-vdW is close kin to rev-vdW-DF2, and RPBE has no dispersion, which can give a molecule a false barrier to landing. The model has only the film's own surface and buries free carbon only where a quantity says so, so it can miss the decomposition that ends a real window. It assumes that by-products never return, so that an uphill cycle can run, that a dose of Si or B limits itself, and that just one layer of a compound film can react in a cycle, and mixes freely. It also assumes that H and a co-reactant's own species don't crowd the precursor's, though in DFT's layers they do. Many windows rest on that, so a note gives rev-vdW-DF2's value with shared crowding where it differs. Each cycle has its own list of steps, whose choice can change a carbon-bearing precursor's growth hundreds of times, and decide whether there is any. A full layer can jam, since a step's products need their whole size in it, which can give a false lack of growth. Growth can be very sensitive to those sizes: making one residue 7% smaller cut one cycle's a hundredfold, and giving fragments that differ only in H their own sizes, in place of one, moved some onsets by over 200 K, in several functionals alike. Growth counts as the film's where it's near its composition, the precursor doesn't go on depositing with its residues, and no one foreign solid stays favoured, with over one atom a nm² of its foreign elements on the face, through all the doses (in unlimited growth, the precursor's) of the last cycle, or of most of the last ones where they swing. One usually is after some dose, so a real film may be impure. Growth doesn't count as self-limited where a longer dose of the precursor, or of a co-reactant with Al or Zn, was found to raise the deposit steeply, to several layers. All four functionals put every checked deposition from a halide, a carbonyl or RuO4 too far uphill, by about half of its enthalpy's mean size, so a lack of growth, or etching, may be false even where they agree. This model missed our pass mark against published processes (70% of each outcome right, and temperatures within 50 K, better than guessing their median and 75% in order). So did an earlier version, whose cases guided its changes. It ran at its own doses, on flat faces, and is fitted to no case, but wasn't built blind to any. Growth counted, self-limited or not, at any temperature that the paper tried, unless one foreign solid stayed favoured. The figures are rev-vdW-DF2's. Its new cases are too few for a pass. Of 6 processes that grew the metal, it grew it in 3, but all of those are just old cases with one more dose. In 6 that grew an oxide or a nitride, it grew no metal, but nothing else either. For 7 precursors, its temperatures of decomposition were a mean 219 K from the published ones (42% of the absolute temperature; +162 K with its sign), or 120 K (23%; +40 K) if their carbon can become graphite, against 85 K for guessing their median. Many of the published ones are only upper bounds, and one is disputed. On the old cases, which are no test of the changes, it grew the metal in 19 of the 24 that did (RPBE in 4, and rev-vdW-DF2 in 2 if every adsorbate crowds every other), and wrongly in 3 of the 11 that didn't. It was off by 78 K (16%; +58 K) in 18 lowest reported temperatures of growth, against 47 K for guessing, and by 267 K (50%; +255 K) in 8 of decomposition, or 126 K (24%; +37 K) with graphite, against 86 K. Temperatures outside 50 to 650 °C count as those ends, and without graphite 9 of the 15 precursors didn't decompose below 650 °C. Most of the processes that grew the metal burn the ligands of Ru, Rh or Ir, and none confirms the model's growth from a chloride, or of a silicide or an aluminide. The model also missed our pass mark on published processes for Co, Cu, Ni, Pt, W and four nitrides, with no silicide or aluminide among them. They were listed beforehand, but the model was then changed after runs on closely related cycles, and a few weren't calculated. In rev-vdW-DF2 it grew the metal in 13 of 15 that did (7 if every adsorbate crowds every other, and 4 in RPBE), though two of those were only a Cu precursor's own decomposition. The count stayed at 13 until more of nitrogen's steps were added, which made it 14, but that came after these results had been seen, so the gain is no test. It grew the metal in just 2 of 12 more that had been set aside as poorer tests. It grew a conducting nitride in 2 of 10 that did, and only from 450 °C. Of 28 that gave an oxide, another nitride or nothing, it wrongly grew the conductor in 11 (4 with that crowding), and nothing in 14. With O₂ or O₃ as the only co-reactant, all 12 processes of Co, Cu, Ni and W really gave oxides, but it gave the metal in 7. It was off by a mean 122 K (23% of the absolute temperature; +89 K with its sign) in 11 lowest reported temperatures of growth, most of all on the nitrides, against 79 K for guessing their median. In 11 temperatures of decomposition, many only bounds and none on Cu or Ni, it was off by 264 K (51%; +264 K), or 135 K (26%; +84 K) with graphite, against 66 K. Those figures count as 650 °C the 2 that didn't grow below that, and the 7 that didn't decompose (1 with graphite)."], "members": [{"member": "Rh(C2H4)2(acac)", "note": "With shared crowding, 0 K. The precursor's own deposition leaves 0 K of rev-vdW-DF2's window if its carbon can also become graphite with no barrier. At 400 °C rev-vdW-DF2 favours solid C after Rh(C2H4)2(acac), by 0.67 eV an atom. The model keeps such atoms on top, for another dose to remove, so a real film may be less pure, or that solid. The precursor's carbon has no sink in the model's main runs, so any that stays shuts the face, and limits the growth by assumption. A lack of deposition by the precursor alone, or a window's upper end, is therefore no sign that it's stable. In the other limit, if its carbon can also become graphite with no barrier, which may be too easy, the precursor alone first goes on depositing at 175 °C in rev-vdW-DF2. Only bare C atoms and chains become graphite, so any other fragments can jam the face, and delay that by over 100 K. At 300 °C in optB88-vdW the cycles don't settle, but swing, and their mean is given. Such swings need the model's uniform layer, and may not be real.", "rev-vdW-DF2": 25.0, "r²SCAN+rVV10": 0.0, "optB88-vdW": 50.0, "RPBE": 0.0}, {"member": "Rh(C2H4)2Cp", "note": "As the precursor lands, a ligand already lets go of much of its hold on the metal, so its binding includes that, and its first barriers aren't those of the whole molecule. Whether a search finds such a form is partly chance, and can make similar precursors' binding differ by over 2 eV. The precursor's carbon has no sink in the model's main runs, so any that stays shuts the face, and limits the growth by assumption. A lack of deposition by the precursor alone, or a window's upper end, is therefore no sign that it's stable. In the other limit, if its carbon can also become graphite with no barrier, which may be too easy, the precursor alone first goes on depositing at 225 °C in rev-vdW-DF2. Only bare C atoms and chains become graphite, so any other fragments can jam the face, and delay that by over 100 K. At 400 and 475 °C in rev-vdW-DF2; 375 to 400 and 475 °C in optB88-vdW the cycles don't settle, but swing, and their mean is given. Such swings need the model's uniform layer, and may not be real.", "rev-vdW-DF2": 0.0, "r²SCAN+rVV10": 0.0, "optB88-vdW": 0.0, "RPBE": 0.0}, {"member": "Rh(CH2CHCH2)(CO)2", "note": "The precursor's carbon has no sink in the model's main runs, so any that stays shuts the face, and limits the growth by assumption. A lack of deposition by the precursor alone, or a window's upper end, is therefore no sign that it's stable. In the other limit, if its carbon can also become graphite with no barrier, which may be too easy, the precursor alone first goes on depositing at 175 °C in rev-vdW-DF2. Only bare C atoms and chains become graphite, so any other fragments can jam the face, and delay that by over 100 K. At 325 to 400 °C in rev-vdW-DF2; 375 to 400 °C in optB88-vdW the cycles don't settle, but swing, and their mean is given. Such swings need the model's uniform layer, and may not be real. Near or below the simulated amounts of C*, DFT's layers rebuild the face or react, so their saturation is unsure, and a real face may go on reacting.", "rev-vdW-DF2": 0.0, "r²SCAN+rVV10": 0.0, "optB88-vdW": 0.0, "RPBE": 0.0}, {"member": "Rh(CH2CHCH2)3", "note": "With shared crowding, 0 K. The precursor's own deposition leaves 0 K of rev-vdW-DF2's window if its carbon can also become graphite with no barrier. At 400 °C, in most or all of the last cycles, rev-vdW-DF2 favours solid C after Rh(CH2CHCH2)3, by 0.96 eV an atom. The model keeps such atoms on top, for another dose to remove, so a real film may be less pure, or that solid. As the precursor lands, a ligand already lets go of much of its hold on the metal, so its binding includes that, and its first barriers aren't those of the whole molecule. Whether a search finds such a form is partly chance, and can make similar precursors' binding differ by over 2 eV. The precursor's carbon has no sink in the model's main runs, so any that stays shuts the face, and limits the growth by assumption. A lack of deposition by the precursor alone, or a window's upper end, is therefore no sign that it's stable. In the other limit, if its carbon can also become graphite with no barrier, which may be too easy, the precursor alone first goes on depositing at 200 °C in rev-vdW-DF2. Only bare C atoms and chains become graphite, so any other fragments can jam the face, and delay that by over 100 K. At 325 to 400 °C in rev-vdW-DF2; 350 to 375 °C in optB88-vdW the cycles don't settle, but swing, and their mean is given. Such swings need the model's uniform layer, and may not be real. Near or below the simulated amounts of C*, DFT's layers rebuild the face or react, so their saturation is unsure, and a real face may go on reacting.", "rev-vdW-DF2": 25.0, "r²SCAN+rVV10": 0.0, "optB88-vdW": 0.0, "RPBE": 0.0}, {"member": "Rh(CH2CHCHCH2)Cp", "note": "As the precursor lands, a ligand already lets go of much of its hold on the metal, so its binding includes that, and its first barriers aren't those of the whole molecule. Whether a search finds such a form is partly chance, and can make similar precursors' binding differ by over 2 eV. The precursor's carbon has no sink in the model's main runs, so any that stays shuts the face, and limits the growth by assumption. A lack of deposition by the precursor alone, or a window's upper end, is therefore no sign that it's stable. In the other limit, if its carbon can also become graphite with no barrier, which may be too easy, the precursor alone first goes on depositing at 275 °C in rev-vdW-DF2. Only bare C atoms and chains become graphite, so any other fragments can jam the face, and delay that by over 100 K. At 375 to 400 °C in rev-vdW-DF2; 400 °C in r²SCAN+rVV10; 350 to 400 and 450 °C in optB88-vdW the cycles don't settle, but swing, and their mean is given. Such swings need the model's uniform layer, and may not be real. Near or below the simulated amounts of C*, DFT's layers rebuild the face or react, so their saturation is unsure, and a real face may go on reacting.", "rev-vdW-DF2": 0.0, "r²SCAN+rVV10": 0.0, "optB88-vdW": 0.0, "RPBE": 0.0}, {"member": "Rh(EtCp)(chd)", "note": "With shared crowding, 0 K. The precursor's own deposition leaves 0 K of rev-vdW-DF2's window if its carbon can also become graphite with no barrier. At 400 °C rev-vdW-DF2 favours solid C after Rh(EtCp)(chd), by 0.68 eV an atom. The model keeps such atoms on top, for another dose to remove, so a real film may be less pure, or that solid. The precursor's carbon has no sink in the model's main runs, so any that stays shuts the face, and limits the growth by assumption. A lack of deposition by the precursor alone, or a window's upper end, is therefore no sign that it's stable. In the other limit, if its carbon can also become graphite with no barrier, which may be too easy, the precursor alone first goes on depositing at 275 °C in rev-vdW-DF2. Only bare C atoms and chains become graphite, so any other fragments can jam the face, and delay that by over 100 K. At 350 to 375 °C in optB88-vdW the cycles don't settle, but swing, and their mean is given. Such swings need the model's uniform layer, and may not be real.", "rev-vdW-DF2": 25.0, "r²SCAN+rVV10": 0.0, "optB88-vdW": 25.0, "RPBE": 0.0}, {"member": "Rh(EtCp)(cod)", "note": "With shared crowding, 0 K. The precursor's own deposition leaves 0 K of rev-vdW-DF2's window if its carbon can also become graphite with no barrier. At 400 °C rev-vdW-DF2 favours solid C after Rh(EtCp)(cod), by 0.65 eV an atom. The model keeps such atoms on top, for another dose to remove, so a real film may be less pure, or that solid. The precursor's carbon has no sink in the model's main runs, so any that stays shuts the face, and limits the growth by assumption. A lack of deposition by the precursor alone, or a window's upper end, is therefore no sign that it's stable. In the other limit, if its carbon can also become graphite with no barrier, which may be too easy, the precursor alone first goes on depositing at 275 °C in rev-vdW-DF2. Only bare C atoms and chains become graphite, so any other fragments can jam the face, and delay that by over 100 K. At 375 to 400 °C in optB88-vdW the cycles don't settle, but swing, and their mean is given. Such swings need the model's uniform layer, and may not be real.", "rev-vdW-DF2": 25.0, "r²SCAN+rVV10": 0.0, "optB88-vdW": 0.0, "RPBE": 0.0}, {"member": "Rh(MeCp)(chd)", "note": "With shared crowding, 0 K. The precursor's own deposition leaves 0 K of rev-vdW-DF2's window if its carbon can also become graphite with no barrier. At 400 °C rev-vdW-DF2 favours solid C after Rh(MeCp)(chd), by 0.66 eV an atom. The model keeps such atoms on top, for another dose to remove, so a real film may be less pure, or that solid. The precursor's carbon has no sink in the model's main runs, so any that stays shuts the face, and limits the growth by assumption. A lack of deposition by the precursor alone, or a window's upper end, is therefore no sign that it's stable. In the other limit, if its carbon can also become graphite with no barrier, which may be too easy, the precursor alone first goes on depositing at 275 °C in rev-vdW-DF2. Only bare C atoms and chains become graphite, so any other fragments can jam the face, and delay that by over 100 K. At 350 to 375 °C in optB88-vdW the cycles don't settle, but swing, and their mean is given. Such swings need the model's uniform layer, and may not be real.", "rev-vdW-DF2": 25.0, "r²SCAN+rVV10": 0.0, "optB88-vdW": 50.0, "RPBE": 0.0}, {"member": "Rh(acac)(CO)2", "note": "The precursor's own deposition leaves 0 K of rev-vdW-DF2's window if its carbon can also become graphite with no barrier. At 400 °C rev-vdW-DF2 favours solid C after Rh(acac)(CO)2, by 0.72 eV an atom. The model keeps such atoms on top, for another dose to remove, so a real film may be less pure, or that solid. The precursor's carbon has no sink in the model's main runs, so any that stays shuts the face, and limits the growth by assumption. A lack of deposition by the precursor alone, or a window's upper end, is therefore no sign that it's stable. Only bare C atoms and chains become graphite, so any other fragments can jam the face, and delay that by over 100 K. Near or below the simulated amounts of C*, DFT's layers rebuild the face or react, so their saturation is unsure, and a real face may go on reacting.", "rev-vdW-DF2": 25.0, "r²SCAN+rVV10": 0.0, "optB88-vdW": 25.0, "RPBE": 0.0}, {"member": "Rh(acac)(cod)", "note": "With shared crowding, 0 K. The precursor's own deposition leaves 0 K of rev-vdW-DF2's window if its carbon can also become graphite with no barrier. At 400 °C rev-vdW-DF2 favours solid C after Rh(acac)(cod), by 0.64 eV an atom. The model keeps such atoms on top, for another dose to remove, so a real film may be less pure, or that solid. The precursor's carbon has no sink in the model's main runs, so any that stays shuts the face, and limits the growth by assumption. A lack of deposition by the precursor alone, or a window's upper end, is therefore no sign that it's stable. In the other limit, if its carbon can also become graphite with no barrier, which may be too easy, the precursor alone first goes on depositing at 275 °C in rev-vdW-DF2. Only bare C atoms and chains become graphite, so any other fragments can jam the face, and delay that by over 100 K. At 350 °C in r²SCAN+rVV10; 300 to 375 °C in optB88-vdW the cycles don't settle, but swing, and their mean is given. Such swings need the model's uniform layer, and may not be real.", "rev-vdW-DF2": 25.0, "r²SCAN+rVV10": 0.0, "optB88-vdW": 50.0, "RPBE": 0.0}, {"member": "Rh(acac)3", "note": "With shared crowding, 50 K. The precursor's own deposition leaves 0 K of rev-vdW-DF2's window if its carbon can also become graphite with no barrier. At 400 °C rev-vdW-DF2 favours solid C after Rh(acac)3, by 0.28 eV an atom. The model keeps such atoms on top, for another dose to remove, so a real film may be less pure, or that solid. The precursor's carbon has no sink in the model's main runs, so any that stays shuts the face, and limits the growth by assumption. A lack of deposition by the precursor alone, or a window's upper end, is therefore no sign that it's stable. In the other limit, if its carbon can also become graphite with no barrier, which may be too easy, the precursor alone first goes on depositing at 225 °C in rev-vdW-DF2. Only bare C atoms and chains become graphite, so any other fragments can jam the face, and delay that by over 100 K.", "rev-vdW-DF2": 25.0, "r²SCAN+rVV10": 0.0, "optB88-vdW": 50.0, "RPBE": 0.0}, {"member": "Rh(cod)Cp", "note": "With shared crowding, 0 K. The precursor's own deposition leaves 0 K of rev-vdW-DF2's window if its carbon can also become graphite with no barrier. At 400 °C rev-vdW-DF2 favours solid C after Rh(cod)Cp, by 0.67 eV an atom. The model keeps such atoms on top, for another dose to remove, so a real film may be less pure, or that solid. The precursor's carbon has no sink in the model's main runs, so any that stays shuts the face, and limits the growth by assumption. A lack of deposition by the precursor alone, or a window's upper end, is therefore no sign that it's stable. In the other limit, if its carbon can also become graphite with no barrier, which may be too easy, the precursor alone first goes on depositing at 275 °C in rev-vdW-DF2. Only bare C atoms and chains become graphite, so any other fragments can jam the face, and delay that by over 100 K. At 325 °C in rev-vdW-DF2; 350 to 375 °C in r²SCAN+rVV10; 325 to 400 °C in optB88-vdW the cycles don't settle, but swing, and their mean is given. Such swings need the model's uniform layer, and may not be real.", "rev-vdW-DF2": 25.0, "r²SCAN+rVV10": 0.0, "optB88-vdW": 0.0, "RPBE": 0.0}, {"member": "Rh(hfac)(CO)2", "note": "The precursor's carbon has no sink in the model's main runs, so any that stays shuts the face, and limits the growth by assumption. A lack of deposition by the precursor alone, or a window's upper end, is therefore no sign that it's stable. In the other limit, if its carbon can also become graphite with no barrier, which may be too easy, the precursor alone still stops up to 650 °C in rev-vdW-DF2. Other residues, or fragments that don't reach bare C, can still shut the face, so that is no sign of stability either. At 500 °C in r²SCAN+rVV10; 300, 400 and 475 °C in optB88-vdW the cycles don't settle, but swing, and their mean is given. Such swings need the model's uniform layer, and may not be real.", "rev-vdW-DF2": 0.0, "r²SCAN+rVV10": 0.0, "optB88-vdW": 0.0, "RPBE": 0.0}, {"member": "RhCp(CO)2", "note": "As the precursor lands, a ligand already lets go of much of its hold on the metal, so its binding includes that, and its first barriers aren't those of the whole molecule. Whether a search finds such a form is partly chance, and can make similar precursors' binding differ by over 2 eV. The precursor's carbon has no sink in the model's main runs, so any that stays shuts the face, and limits the growth by assumption. A lack of deposition by the precursor alone, or a window's upper end, is therefore no sign that it's stable. Only bare C atoms and chains become graphite, so any other fragments can jam the face, and delay that by over 100 K. At 400 and 550 °C in rev-vdW-DF2; 500 °C in r²SCAN+rVV10; 375 to 400 and 475 °C in optB88-vdW the cycles don't settle, but swing, and their mean is given. Such swings need the model's uniform layer, and may not be real. Near or below the simulated amounts of C*, DFT's layers rebuild the face or react, so their saturation is unsure, and a real face may go on reacting.", "rev-vdW-DF2": 0.0, "r²SCAN+rVV10": 0.0, "optB88-vdW": 0.0, "RPBE": 0.0}, {"member": "[RhCl(CO)2]2", "note": "With shared crowding, 0 K. The precursor's carbon has no sink in the model's main runs, so any that stays shuts the face, and limits the growth by assumption. A lack of deposition by the precursor alone, or a window's upper end, is therefore no sign that it's stable. In the other limit, if its carbon can also become graphite with no barrier, which may be too easy, the precursor alone first goes on depositing at 200 °C in rev-vdW-DF2. Only bare C atoms and chains become graphite, so any other fragments can jam the face, and delay that by over 100 K. RhCl3 (which is assumed to be as volatile as RhI3) leaves as fast as its vapour pressure in the model allows at 475 to 575 °C in rev-vdW-DF2; 550 to 650 °C in r²SCAN+rVV10; 525 to 650 °C in optB88-vdW. That rate is an upper bound, and the pressure can be several powers of ten off, so any etching, onset or end of growth there is unsure. ", "rev-vdW-DF2": 25.0, "optB88-vdW": 25.0, "RPBE": 0.0}, {"member": "[RhCl(PF3)2]2", "note": "With shared crowding, 75 K.", "r²SCAN+rVV10": 275.0, "optB88-vdW": 275.0}]}]}